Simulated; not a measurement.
{"series": "Interstitial H at the dislocations of Cu", "what_changes": "the dislocation", "about": "These values are gathered from the members' own records, and the series may have further members that aren't given here. A pair of members is compared in the methods that have both. The methods disagree on it if two put it in opposite orders, each by more than any stated margin, and it's otherwise too close to tell if one is within that margin. Signs are counted likewise. A percentage is null where the mean size is within the margin. Agreement between methods doesn't show that they're right.", "quantities": [{"quantity": "the binding energy at the best place found, in eV (positive for attraction)", "methods_and_checks": ["Plane-wave PAW DFT, on periodic arrays of dislocations 1 to 4 nm apart. PBEsol relaxed the structures, or RPBE those of Fe, Co and Ni, and the other methods are single points. This kind of calculation narrowly missed its check against measurements. r²SCAN gave 9 of 13 bindings within a factor of 1.5 (median error 18%), while H in Al, N in Fe, O in Ta and Ag in Al were 36 to 70% too weak. Differences between like cases had 13 of 16 signs right, but a median error of 53%, where 50% was allowed. That covers only the hosts Al, Fe, Ni, Cu, Ag, Ta and W."], "members": [{"member": "1/2⟨110⟩ 60° dislocation", "PBEsol": 0.13, "r²SCAN": 0.13, "RPBE": 0.09}, {"member": "1/2⟨110⟩ edge dislocation", "PBEsol": 0.12, "r²SCAN": 0.13, "RPBE": 0.1}], "agreement": {"margin": 0.03, "all methods": {"on_each_member's_sign": {"agree": 2, "disagree": 0}, "on_each_pair's_order": {"agree": 0, "disagree": 0, "too_close_to_tell": 1}}, "r²SCAN against PBEsol": {"on_each_member's_sign": {"agree": 2, "disagree": 0}, "on_each_pair's_order": {"agree": 0, "disagree": 0, "too_close_to_tell": 1}, "mean_difference": 0.005, "mean_absolute_difference_as_percent_of_the_mean_size": 4.0, "mean_absolute_difference_in_changes_between_members_as_percent_of_their_mean_size": null}, "RPBE against PBEsol": {"on_each_member's_sign": {"agree": 2, "disagree": 0}, "on_each_pair's_order": {"agree": 0, "disagree": 0, "too_close_to_tell": 1}, "mean_difference": -0.03, "mean_absolute_difference_as_percent_of_the_mean_size": 24.0, "mean_absolute_difference_in_changes_between_members_as_percent_of_their_mean_size": null}}}]}